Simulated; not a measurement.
{"series": "Pairs of Ca on a site of Hf with a defect on a site of O in monoclinic HfO2, at the charge +2", "what_changes": "the partner", "about": "These values are gathered from the members' own records, and the series may have further members that aren't given here. A pair of members is compared in the methods that have both. The methods disagree on it if two put it in opposite orders, each by more than any stated margin, and it's otherwise too close to tell if one is within that margin. Signs are counted likewise. A percentage is null where the mean size is within the margin. Agreement between methods doesn't show that they're right.", "quantities": [{"quantity": "the relaxation volume with the Fermi level tied to the conduction band's edge, in Å³", "methods_and_checks": ["Plane-wave PAW DFT, from supercells' stresses, with each method on its own lattice. Against measurements, and as a share of their mean size, HSE06 missed the volumes of 12 dopants in Si, Ge, GaAs and diamond by 20% on average, the pressure shifts of 16 levels in Si, Ge, GaAs and InP by 19%, and the traceless dipoles of 6 defects in Si and diamond by 26%, with every clear sign right. Most of those levels' shifts are largely the band's own. No other host was checked, and so no oxide or nitride."], "members": [{"member": "N on a site of O", "HSE06": 10.1, "DD-r²SCAN": 12.0, "r²SCAN": 11.7}, {"member": "S on a site of O", "HSE06": 15.8, "DD-r²SCAN": 18.2, "r²SCAN": 17.9}], "agreement": {"margin": 0.7, "all methods": {"on_each_member's_sign": {"agree": 2, "disagree": 0}, "on_each_pair's_order": {"agree": 1, "disagree": 0}}, "DD-r²SCAN against HSE06": {"on_each_member's_sign": {"agree": 2, "disagree": 0}, "on_each_pair's_order": {"agree": 1, "disagree": 0}, "mean_difference": 2.15, "mean_absolute_difference_as_percent_of_the_mean_size": 16.6, "mean_absolute_difference_in_changes_between_members_as_percent_of_their_mean_size": 8.8}, "r²SCAN against HSE06": {"on_each_member's_sign": {"agree": 2, "disagree": 0}, "on_each_pair's_order": {"agree": 1, "disagree": 0}, "mean_difference": 1.85, "mean_absolute_difference_as_percent_of_the_mean_size": 14.3, "mean_absolute_difference_in_changes_between_members_as_percent_of_their_mean_size": 8.8}}}]}